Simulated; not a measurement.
{"series": "Defects between the sites in α-Al2O3, at the charge +4", "what_changes": "the guest", "about": "These values are gathered from the members' own records, and the series may have further members that aren't given here. A pair of members is compared in the methods that have both. The methods disagree on it if two put it in opposite orders, each by more than any stated margin, and it's otherwise too close to tell if one is within that margin. Signs are counted likewise. A percentage is null where the mean size is within the margin. Agreement between methods doesn't show that they're right.", "quantities": [{"quantity": "the relaxation volume with the Fermi level tied to the conduction band's edge, in Å³", "methods_and_checks": ["Plane-wave PAW DFT, from supercells' stresses, with each method on its own lattice. Against measurements, and as a share of their mean size, HSE06 missed the volumes of 12 dopants in Si, Ge, GaAs and diamond by 20% on average, the pressure shifts of 16 levels in Si, Ge, GaAs and InP by 19%, and the traceless dipoles of 6 defects in Si and diamond by 26%, with every clear sign right. Most of those levels' shifts are largely the band's own. No other host was checked, and so no oxide or nitride."], "members": [{"member": "an interstitial Ta", "note": "The search met a lower arrangement of the same atoms, as another defect or with the host rebuilt, so this one is only metastable. The search had doubts of its own about this state, such as a rearranged host or a poor fit to a point charge.", "HSE06": 58.4, "DD-r²SCAN": 56.9, "r²SCAN": 57.8}, {"member": "an interstitial W", "note": "The search met a lower arrangement of the same atoms, as another defect or with the host rebuilt, so this one is only metastable. The search had doubts of its own about this state, such as a rearranged host or a poor fit to a point charge.", "HSE06": 58.3, "DD-r²SCAN": 56.7, "r²SCAN": 57.9}], "agreement": {"margin": 0.7, "all methods": {"on_each_member's_sign": {"agree": 2, "disagree": 0}, "on_each_pair's_order": {"agree": 0, "disagree": 0, "too_close_to_tell": 1}}, "DD-r²SCAN against HSE06": {"on_each_member's_sign": {"agree": 2, "disagree": 0}, "on_each_pair's_order": {"agree": 0, "disagree": 0, "too_close_to_tell": 1}, "mean_difference": -1.55, "mean_absolute_difference_as_percent_of_the_mean_size": 2.7, "mean_absolute_difference_in_changes_between_members_as_percent_of_their_mean_size": null}, "r²SCAN against HSE06": {"on_each_member's_sign": {"agree": 2, "disagree": 0}, "on_each_pair's_order": {"agree": 0, "disagree": 0, "too_close_to_tell": 1}, "mean_difference": -0.5, "mean_absolute_difference_as_percent_of_the_mean_size": 0.9, "mean_absolute_difference_in_changes_between_members_as_percent_of_their_mean_size": null}}}]}